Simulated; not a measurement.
{"material": "Ia-3 Sc₂O₃(100) on P4₂/mnm Bi₂MgO₆(100)", "family": "junctions of semiconductors and insulators", "design": {"substrate": "Bi2MgO6", "film": "Sc2O3", "fit": 1}, "method": "One abrupt interface between two stoichiometric slabs in vacuum, at 0 K, with the film strained to the substrate. Indices are on the axes of each space group's standard setting. Each crystal was relaxed beforehand in r²SCAN+rVV10 in VASP. The learned potential PET-MAD ranked its faces and endings, and with D3 chose the arrangement, and but for magnetic metals and some other magnets set the film's thinning and inner displacements and each slab's far face, which DFT holds as they are. r²SCAN+rVV10 in our DFT code (PAW, 480 eV, dipole correction) relaxed up to 6 Å on each side of the interface, and the same atoms of each slab alone, for up to three pairs of endings. The values are those of the pair with the highest work of separation less the cost of its two cuts, which is the potential's less what the bare slabs gain in DFT. Band edges are those of the unstrained bulk crystals in HSE06, plus any spin–orbit shift from r²SCAN in VASP, lined up by the atoms' potentials in each slab's middle, and followed to the interface along any field there.", "check_against_measurements": {"summary": "The valence offsets were compared with published measurements on 103 pairs, whatever face was measured, and the conduction offsets on 40, many of them derived from measured gaps. They were 0.91 and 0.93 eV off (root mean square). Half of the valence offsets were within 0.38 eV, but 19 missed by over 1 eV, and the worst by 3.9 eV. Sorted afterwards, those with a face that is said to be made neutral by a partly filled plane, or with a warning of a field, did no better than predicting no change, and those with a gap of over 6 eV were about 1.2 eV off. The work and the dipole are unchecked. About a fifth of the library was added after this comparison: most of its magnets, ordered alloys and semimetals, every crystal of over 24 atoms, and those with Pr, Nd or a noble gas.", "properties": {"valence offset": {"bar": "missed, with a mean error in a change of 0.92 eV, against a bar of 0.35 and 1.76 for predicting no change", "least_change_taken_as_resolved": "0.95 eV"}, "conduction offset": {"bar": "missed, with a mean error in a change of 0.70 eV, against a bar of 0.35 and 1.42 for predicting no change", "least_change_taken_as_resolved": "0.95 eV"}}}, "warnings": ["Spin–orbit coupling may close or invert Bi₂MgO₆'s gap, which these edges don't allow for, so they may be out by a few tenths of an eV.", "Only those faces of Sc₂O₃ that have small cells were tried, so it may have one of lower energy.", "Nothing tests how far the two crystals would react in time, or whether this interface could be grown. Other faces, endings or oxygen contents can give very different values."], "caution": "Some of these results are doubtful; see the notes after them.", "substrate": {"formula": "Bi2MgO6", "space_group": "P4_2/mnm", "lattice_lengths_A": [4.826, 4.826, 9.764], "face": "(100)", "cells_in_the_ending": 1, "outer_planes_before_relaxing": "O₃, Bi₂Mg at 1.0 Å, O₃ at 1.9 Å, O₃ at 2.4 Å", "on_the_relaxed_bare_face": "each element's outermost atom lies at a depth of 0.0 Å for O, 1.1 Å for Mg and 1.1 Å for Bi", "hse06_gap_eV": 1.07, "r2scan_rvv10_gap_without_spin_orbit_coupling_eV": 0.1, "spin_orbit_coupling_included": true, "bare_ionisation_energy_eV": 8.96, "bare_electron_affinity_eV": 7.89}, "film": {"formula": "Sc2O3", "space_group": "Ia-3", "lattice_lengths_A": [9.841, 9.841, 9.841], "face": "(100)", "cells_in_the_ending": 1, "outer_planes_before_relaxing": "O, Sc₂ at 1.2 Å, Sc₂ at 1.5 Å, O₇ at 2.3 Å (the cut goes through a plane of O₈, and leaves it partly filled, with O)", "on_the_relaxed_bare_face": "each element's outermost atom lies at a depth of 0.0 Å for O and 1.2 Å for Sc", "note": "The lattice lengths are the unstrained crystal's, and the bare levels the strained film's.", "hse06_gap_eV": 5.69, "r2scan_rvv10_gap_without_spin_orbit_coupling_eV": 4.42, "spin_orbit_coupling_included": false, "bare_ionisation_energy_eV": 6.09, "bare_electron_affinity_eV": 0.41}, "fit": "1 cell of Sc₂O₃(100) on 2 of Bi₂MgO₆(100), with [010] along [010], in 94.2 Å² and 340 atoms; the film is strained by −0.8% and −1.9% in the plane and +1.2% along its normal", "values": {"valence_offset_eV": 0.6, "conduction_offset_eV": 5.22, "work_of_separation_J_per_m2": 1.77, "shortest_distance_across_A": 2.03, "interface_dipole_eV": -2.26, "alignment": "staggered (type II), with the lower conduction edge in Bi₂MgO₆ and the higher valence edge in Sc₂O₃"}, "standard_errors": {"valence_offset_eV": 0.2, "conduction_offset_eV": 0.2, "interface_dipole_eV": 0.2}, "definitions": {"valence_offset_eV": "The film's valence edge less the substrate's.", "conduction_offset_eV": "The film's conduction edge less the substrate's.", "work_of_separation_J_per_m2": "The energy to part the interface into two relaxed slabs, with the film still strained.", "shortest_distance_across_A": "The shortest distance between an atom of the substrate and one of the film.", "interface_dipole_eV": "How far joining raises the film's levels against the substrate's, from where a common vacuum level puts them.", "standard_errors": "Rough allowances for tied endings, a field in a slab, charge in r²SCAN's bands or a semimetal's gap on the k-mesh. They aren't statistical, and leave out the method's own error."}, "search": ["the learned potential PET-MAD, with D3's dispersion, relaxed 72 placings of 4 pairs of endings, and has a work of separation of 1.74 J/m² for this one", "Bi₂MgO₆ ends, before relaxing and in one cell of its face, in O₃, Bi₂Mg at 1.0 Å, O₃ at 1.9 Å, O₃ at 2.4 Å", "Sc₂O₃ ends, before relaxing and in one cell of its face, in O, Sc₂ at 1.2 Å, Sc₂ at 1.5 Å, O₇ at 2.3 Å (the cut goes through a plane of O₈, and leaves it partly filled, with O)"], "other_endings": ["in the same DFT with Bi₂MgO₆ ending in O, O₂ at 0.5 Å, Bi₂Mg at 1.5 Å, O₃ at 2.4 Å (the cut goes through a plane of O₃, and leaves it partly filled, with O) and Sc₂O₃ ending in O₂, Sc₂ at 1.2 Å, Sc₂ at 1.5 Å, O₆ at 2.3 Å (the cut goes through a plane of O₈, and leaves it partly filled, with O₂), which ranks 0.31 J/m² behind: valence offset +0.62 eV, conduction offset +5.23 eV, dipole +0.45 eV and work of separation 1.27 J/m², with a bare ionisation energy of 8.05 eV for Bi₂MgO₆, a bare ionisation energy of 7.88 eV for Sc₂O₃ and Sc–O nearest across (its joined cell's furthest atom, of O, moved 0.71 Å; less sure, for a field in a slab, charge in r²SCAN's own bands and a rearranged bare slab)", "in the same DFT with Sc₂O₃ ending in O₂, Sc₂ at 1.2 Å, Sc₂ at 1.5 Å, O₆ at 2.3 Å (the cut goes through a plane of O₈, and leaves it partly filled, with O₂), which ranks 0.35 J/m² behind: valence offset +0.55 eV, conduction offset +5.17 eV, dipole −0.53 eV and work of separation 1.30 J/m², with a bare ionisation energy of 7.88 eV for Sc₂O₃ and O–Bi nearest across (its joined cell's furthest atom, of O, moved 2.57 Å; less sure, for a field in a slab, charge in r²SCAN's own bands, a rearranged joined cell and the start of a reaction or of mixing)"], "bonding": "shortest distance across 2.03 Å (O–Bi, the film's atom first); contacts within 1.17 times their covalent radii and 0.7 Å of both atoms' shortest: O–Bi 1.1 per nm² at 2.03 Å, Sc–O 7.4 per nm² at 2.10–2.39 Å", "structure": {"cell_A": [[9.652, 0.0, 0.0], [0.0, 9.764, 0.0], [0.0, 0.0, 60.48]], "symbols": "O O O Bi Bi Mg O O O O O O Bi Bi Mg O O O O O O Bi Bi Mg O O O O O O Bi Bi Mg O O O O O O Bi Bi Mg O O O O O O Bi Bi Mg O O O O O O Bi Bi Mg O O O O O O Bi Bi Mg O O O O O O Bi Bi Mg O O O O O O Bi Bi Mg O O O O O O Bi Bi Mg O O O O O O Bi Bi Mg O O O O O O Bi Bi Mg O O O O O O Bi Bi Mg O O O O O O Bi Bi Mg O O O O O O Bi Bi Mg O O O O O O Bi Bi Mg O O O O O O Bi Bi Mg O O O O O O Bi Bi Mg O O O O O O Bi Bi Mg O O O O Sc Sc Sc Sc O O O O O O O O O O O Sc Sc Sc Sc Sc Sc Sc Sc O O O O O O O O O O O O Sc Sc Sc Sc Sc Sc Sc Sc O O O O O O O O O O O O Sc Sc Sc Sc Sc Sc Sc Sc O O O O O O O O O O O O Sc Sc Sc Sc Sc Sc Sc Sc O O O O O O O O O O O O Sc Sc Sc Sc Sc Sc Sc Sc O O O O O O O O O O O O Sc Sc Sc Sc Sc Sc Sc Sc O O O O O O O O O O O O Sc Sc Sc Sc Sc Sc Sc Sc O O O O O O O O O O O Sc Sc Sc Sc O", "substrate_atoms": 180, "positions_from_the_learned_potential_A": [[3.23, 0.0, 7.14], [3.11, 6.55, 7.17], [3.1, 3.22, 7.17], [2.49, 1.66, 8.22], [2.49, 8.11, 8.22], [2.48, 4.88, 8.2], [1.35, 3.26, 9.07], [1.35, 6.51, 9.07], [1.33, 9.76, 9.0], [3.82, 4.88, 9.72], [3.85, 8.18, 9.76], [3.85, 1.59, 9.76], [9.65, 6.51, 10.65], [9.65, 3.25, 10.66], [0.0, 0.0, 10.66], [0.95, 1.61, 11.55], [0.95, 8.16, 11.55], [0.96, 4.88, 11.59], [3.37, 9.76, 12.12], [3.35, 6.5, 12.13], [3.35, 3.26, 12.13], [2.41, 1.63, 13.07], [2.41, 8.14, 13.07], [2.41, 4.88, 13.07], [1.49, 3.27, 13.99], [1.49, 6.49, 13.99], [1.46, 0.0, 14.02], [3.87, 4.88, 14.52], [3.9, 8.15, 14.55], [3.9, 1.61, 14.55], [0.0, 6.51, 15.48], [0.0, 3.25, 15.48], [0.0, 0.0, 15.48], [0.93, 1.61, 16.41], [0.93, 8.15, 16.41], [0.95, 4.88, 16.43], [3.37, 0.0, 16.94], [3.34, 6.49, 16.97], [3.34, 3.27, 16.97], [2.41, 1.63, 17.89], [2.41, 8.14, 17.89], [2.41, 4.88, 17.89], [1.49, 3.27, 18.82], [1.49, 6.49, 18.82], [1.46, 0.0, 18.85], [3.87, 4.88, 19.35], [3.9, 8.15, 19.38], [3.9, 1.61, 19.38], [0.0, 6.51, 20.31], [0.0, 3.25, 20.31], [0.0, 0.0, 20.31], [0.93, 1.61, 21.23], [0.93, 8.15, 21.23], [0.95, 4.88, 21.26], [3.37, 0.0, 21.76], [3.34, 6.49, 21.79], [3.34, 3.27, 21.79], [2.41, 1.63, 22.72], [2.41, 8.14, 22.72], [2.41, 4.88, 22.72], [1.49, 3.27, 23.64], [1.49, 6.49, 23.64], [1.46, 0.0, 23.67], [3.87, 4.88, 24.18], [3.9, 8.15, 24.2], [3.9, 1.61, 24.2], [0.0, 6.51, 25.13], [0.0, 3.25, 25.13], [0.0, 0.0, 25.13], [0.86, 1.62, 26.11], [0.93, 8.15, 26.06], [0.91, 4.87, 26.13], [3.32, 0.02, 26.51], [3.33, 6.47, 26.6], [3.27, 3.31, 26.59], [2.39, 1.65, 27.51], [2.47, 8.14, 27.47], [2.37, 4.88, 27.58], [1.62, 3.18, 28.77], [1.46, 6.55, 28.42], [1.52, 9.75, 28.47], [3.88, 4.96, 28.98], [3.78, 8.16, 29.08], [4.08, 1.57, 28.69], [9.61, 6.55, 29.81], [0.05, 3.15, 30.31], [0.17, 9.74, 29.84], [1.01, 1.11, 31.32], [0.56, 8.06, 31.17], [0.97, 5.31, 31.05], [8.05, 0.0, 7.14], [7.93, 6.55, 7.17], [7.93, 3.22, 7.17], [7.32, 1.66, 8.22], [7.32, 8.11, 8.22], [7.31, 4.88, 8.2], [6.17, 3.26, 9.07], [6.17, 6.51, 9.07], [6.15, 9.76, 9.0], [8.65, 4.88, 9.72], [8.68, 8.18, 9.76], [8.68, 1.59, 9.76], [4.82, 6.51, 10.65], [4.82, 3.25, 10.66], [4.83, 0.0, 10.66], [5.78, 1.61, 11.55], [5.78, 8.16, 11.55], [5.78, 4.88, 11.59], [8.2, 9.76, 12.12], [8.17, 6.5, 12.13], [8.17, 3.26, 12.13], [7.24, 1.63, 13.07], [7.24, 8.14, 13.07], [7.24, 4.88, 13.07], [6.31, 3.27, 13.99], [6.31, 6.49, 13.99], [6.28, 0.0, 14.02], [8.7, 4.88, 14.52], [8.73, 8.15, 14.55], [8.73, 1.61, 14.55], [4.83, 6.51, 15.48], [4.83, 3.25, 15.48], [4.83, 0.0, 15.48], [5.75, 1.61, 16.41], [5.75, 8.15, 16.41], [5.78, 4.88, 16.43], [8.19, 0.0, 16.94], [8.17, 6.49, 16.97], [8.17, 3.27, 16.97], [7.24, 1.63, 17.89], [7.24, 8.14, 17.89], [7.24, 4.88, 17.89], [6.31, 3.27, 18.82], [6.31, 6.49, 18.82], [6.28, 0.0, 18.85], [8.7, 4.88, 19.35], [8.73, 8.15, 19.38], [8.73, 1.61, 19.38], [4.83, 6.51, 20.31], [4.83, 3.25, 20.31], [4.83, 0.0, 20.31], [5.75, 1.61, 21.23], [5.75, 8.15, 21.23], [5.78, 4.88, 21.26], [8.19, 0.0, 21.76], [8.17, 6.49, 21.79], [8.17, 3.27, 21.79], [7.24, 1.63, 22.72], [7.24, 8.14, 22.72], [7.24, 4.88, 22.72], [6.31, 3.27, 23.64], [6.31, 6.49, 23.64], [6.28, 0.0, 23.67], [8.7, 4.88, 24.18], [8.73, 8.15, 24.2], [8.73, 1.61, 24.2], [4.83, 6.51, 25.13], [4.83, 3.25, 25.13], [4.83, 0.0, 25.13], [5.79, 1.64, 26.09], [5.7, 8.16, 26.1], [5.77, 4.88, 26.12], [8.19, 9.73, 26.6], [8.19, 6.51, 26.67], [8.2, 3.28, 26.67], [7.32, 1.62, 27.57], [7.2, 8.14, 27.54], [7.26, 4.88, 27.6], [6.41, 3.23, 28.6], [6.31, 6.49, 28.51], [6.31, 0.02, 28.52], [8.63, 4.88, 29.16], [8.65, 8.23, 29.07], [8.71, 1.55, 29.16], [4.88, 6.61, 30.07], [4.73, 3.26, 29.77], [4.82, 9.76, 29.88], [4.42, 1.8, 31.19], [5.65, 8.25, 30.91], [5.69, 4.68, 30.97], [6.05, 8.59, 53.34], [7.05, 2.64, 52.14], [7.24, 7.62, 52.17], [0.2, 4.75, 51.82], [4.84, 9.32, 51.95], [8.06, 5.82, 51.59], [3.43, 8.08, 51.24], [6.48, 1.06, 51.33], [1.58, 3.5, 51.29], [5.83, 3.7, 51.19], [8.59, 8.53, 51.15], [0.96, 0.6, 51.1], [3.85, 0.98, 50.85], [1.11, 5.98, 50.7], [6.02, 8.22, 50.68], [8.58, 3.27, 51.1], [7.4, 9.62, 49.85], [2.37, 9.53, 50.11], [2.32, 4.58, 49.77], [7.2, 4.73, 49.9], [0.48, 2.09, 50.08], [4.47, 7.27, 49.74], [9.39, 7.2, 49.85], [5.09, 2.15, 49.89], [1.19, 8.15, 48.89], [3.7, 3.26, 48.91], [8.57, 1.26, 48.93], [6.0, 6.06, 48.96], [1.05, 3.72, 48.57], [8.62, 5.62, 48.65], [5.93, 0.74, 48.59], [3.82, 8.64, 48.53], [6.37, 3.43, 48.53], [1.59, 1.06, 48.52], [8.22, 8.33, 48.45], [3.37, 5.94, 48.59], [4.87, 4.66, 47.77], [0.1, 9.62, 47.76], [2.44, 7.48, 47.4], [7.29, 6.79, 47.41], [7.29, 1.92, 47.43], [2.43, 2.54, 47.41], [4.87, 9.58, 47.05], [0.03, 4.68, 47.07], [3.36, 1.08, 46.33], [8.18, 3.42, 46.33], [1.55, 5.97, 46.33], [6.38, 8.3, 46.33], [8.66, 0.75, 46.24], [1.07, 8.63, 46.24], [3.83, 3.76, 46.24], [5.91, 5.63, 46.24], [8.55, 6.08, 45.89], [6.01, 1.2, 45.89], [1.19, 3.3, 45.89], [3.72, 8.18, 45.89], [2.46, 4.69, 44.93], [7.28, 4.69, 44.93], [7.28, 9.57, 44.93], [2.46, 9.57, 44.93], [5.22, 7.13, 44.93], [9.35, 2.25, 44.93], [4.52, 2.25, 44.93], [0.39, 7.13, 44.93], [6.02, 3.3, 43.97], [8.55, 8.18, 43.97], [3.72, 6.08, 43.97], [1.19, 1.2, 43.97], [5.9, 8.63, 43.62], [3.84, 0.75, 43.62], [1.08, 5.63, 43.62], [8.66, 3.75, 43.62], [1.55, 8.3, 43.53], [6.38, 5.97, 43.53], [3.36, 3.42, 43.53], [8.19, 1.08, 43.53], [0.04, 9.57, 42.79], [4.87, 4.69, 42.79], [7.28, 2.6, 42.44], [2.46, 1.9, 42.44], [2.45, 6.79, 42.44], [7.28, 7.48, 42.44], [0.04, 4.69, 42.09], [4.87, 9.57, 42.09], [8.19, 5.96, 41.35], [3.36, 8.3, 41.35], [6.38, 1.09, 41.35], [1.55, 3.42, 41.35], [3.84, 5.63, 41.26], [5.9, 3.75, 41.26], [8.66, 8.64, 41.26], [1.08, 0.75, 41.26], [3.72, 1.2, 40.91], [1.19, 6.08, 40.91], [6.02, 8.18, 40.91], [8.55, 3.3, 40.91], [7.28, 9.57, 39.95], [2.46, 9.57, 39.95], [2.46, 4.69, 39.95], [7.28, 4.69, 39.95], [0.39, 2.25, 39.95], [4.52, 7.13, 39.95], [9.35, 7.14, 39.95], [5.22, 2.25, 39.95], [1.19, 8.18, 38.99], [3.72, 3.3, 38.99], [8.55, 1.2, 38.99], [6.01, 6.08, 38.99], [1.07, 3.75, 38.64], [8.66, 5.63, 38.64], [5.91, 0.75, 38.64], [3.83, 8.64, 38.64], [6.38, 3.42, 38.55], [1.55, 1.09, 38.55], [8.19, 8.3, 38.55], [3.36, 5.96, 38.55], [4.86, 4.68, 37.78], [0.05, 9.59, 37.8], [2.45, 7.46, 37.44], [7.27, 6.79, 37.41], [7.31, 1.96, 37.4], [2.46, 2.58, 37.42], [4.9, 9.58, 37.08], [9.65, 4.66, 37.08], [3.4, 1.07, 36.42], [8.16, 3.44, 36.3], [1.52, 5.94, 36.45], [6.39, 8.32, 36.22], [8.69, 0.78, 36.3], [1.11, 8.65, 36.33], [3.81, 3.73, 36.28], [5.89, 5.64, 36.34], [8.53, 6.11, 35.98], [6.05, 1.23, 35.94], [1.16, 3.24, 35.98], [3.74, 8.17, 36.0], [2.35, 4.64, 34.95], [7.37, 4.74, 34.72], [7.47, 9.67, 34.97], [2.54, 9.55, 34.99], [5.18, 6.98, 35.06], [9.35, 2.33, 34.79], [4.59, 2.28, 34.93], [0.35, 7.17, 35.04], [5.88, 3.52, 34.09], [8.65, 8.32, 34.11], [3.64, 5.99, 34.2], [1.28, 1.14, 34.03], [3.92, 0.69, 33.76], [0.95, 5.64, 33.83], [8.83, 3.86, 33.65], [1.65, 8.27, 33.63], [6.26, 6.11, 33.65], [3.21, 3.39, 33.46], [8.3, 1.06, 33.56], [0.14, 9.58, 32.91], [4.84, 4.86, 32.95], [2.73, 1.69, 32.55], [1.89, 6.66, 32.42], [3.64, 6.17, 31.63]], "relaxed_positions_A": [[3.23, 0.0, 7.14], [3.11, 6.55, 7.17], [3.1, 3.22, 7.17], [2.49, 1.66, 8.22], [2.49, 8.11, 8.22], [2.48, 4.88, 8.2], [1.35, 3.26, 9.07], [1.35, 6.51, 9.07], [1.33, 9.76, 9.0], [3.82, 4.88, 9.72], [3.85, 8.18, 9.76], [3.85, 1.59, 9.76], [9.65, 6.51, 10.65], [9.65, 3.25, 10.66], [0.0, 0.0, 10.66], [0.95, 1.61, 11.55], [0.95, 8.16, 11.55], [0.96, 4.88, 11.59], [3.37, 9.76, 12.12], [3.35, 6.5, 12.13], [3.35, 3.26, 12.13], [2.41, 1.63, 13.07], [2.41, 8.14, 13.07], [2.41, 4.88, 13.07], [1.49, 3.27, 13.99], [1.49, 6.49, 13.99], [1.46, 0.0, 14.02], [3.87, 4.88, 14.52], [3.9, 8.15, 14.55], [3.9, 1.61, 14.55], [0.0, 6.51, 15.48], [0.0, 3.25, 15.48], [0.0, 0.0, 15.48], [0.93, 1.61, 16.41], [0.93, 8.15, 16.41], [0.95, 4.88, 16.43], [3.37, 0.0, 16.94], [3.34, 6.49, 16.97], [3.34, 3.27, 16.97], [2.41, 1.63, 17.89], [2.41, 8.14, 17.89], [2.41, 4.88, 17.89], [1.49, 3.27, 18.82], [1.49, 6.49, 18.82], [1.46, 0.0, 18.85], [3.87, 4.88, 19.35], [3.9, 8.15, 19.38], [3.9, 1.61, 19.38], [0.0, 6.51, 20.31], [0.0, 3.25, 20.31], [0.0, 0.0, 20.31], [0.93, 1.61, 21.23], [0.93, 8.15, 21.23], [0.95, 4.88, 21.26], [3.37, 0.0, 21.76], [3.34, 6.49, 21.79], [3.34, 3.27, 21.79], [2.41, 1.63, 22.72], [2.41, 8.14, 22.72], [2.41, 4.88, 22.72], [1.49, 3.27, 23.64], [1.49, 6.49, 23.64], [1.46, 0.0, 23.67], [3.87, 4.88, 24.18], [3.9, 8.15, 24.2], [3.9, 1.61, 24.2], [0.0, 6.51, 25.13], [0.0, 3.25, 25.13], [0.0, 0.0, 25.13], [0.87, 1.62, 26.1], [0.93, 8.15, 26.05], [0.92, 4.87, 26.12], [3.31, 0.02, 26.49], [3.33, 6.46, 26.58], [3.27, 3.3, 26.57], [2.4, 1.64, 27.5], [2.47, 8.14, 27.47], [2.37, 4.88, 27.58], [1.61, 3.18, 28.73], [1.47, 6.53, 28.43], [1.53, 9.76, 28.46], [3.89, 4.95, 28.97], [3.8, 8.17, 29.05], [4.1, 1.57, 28.68], [9.63, 6.54, 29.83], [0.05, 3.13, 30.26], [0.18, 9.72, 29.84], [0.99, 1.11, 31.3], [0.57, 8.05, 31.17], [0.93, 5.28, 31.12], [8.05, 0.0, 7.14], [7.93, 6.55, 7.17], [7.93, 3.22, 7.17], [7.32, 1.66, 8.22], [7.32, 8.11, 8.22], [7.31, 4.88, 8.2], [6.17, 3.26, 9.07], [6.17, 6.51, 9.07], [6.15, 9.76, 9.0], [8.65, 4.88, 9.72], [8.68, 8.18, 9.76], [8.68, 1.59, 9.76], [4.82, 6.51, 10.65], [4.82, 3.25, 10.66], [4.83, 0.0, 10.66], [5.78, 1.61, 11.55], [5.78, 8.16, 11.55], [5.78, 4.88, 11.59], [8.2, 9.76, 12.12], [8.17, 6.5, 12.13], [8.17, 3.26, 12.13], [7.24, 1.63, 13.07], [7.24, 8.14, 13.07], [7.24, 4.88, 13.07], [6.31, 3.27, 13.99], [6.31, 6.49, 13.99], [6.28, 0.0, 14.02], [8.7, 4.88, 14.52], [8.73, 8.15, 14.55], [8.73, 1.61, 14.55], [4.83, 6.51, 15.48], [4.83, 3.25, 15.48], [4.83, 0.0, 15.48], [5.75, 1.61, 16.41], [5.75, 8.15, 16.41], [5.78, 4.88, 16.43], [8.19, 0.0, 16.94], [8.17, 6.49, 16.97], [8.17, 3.27, 16.97], [7.24, 1.63, 17.89], [7.24, 8.14, 17.89], [7.24, 4.88, 17.89], [6.31, 3.27, 18.82], [6.31, 6.49, 18.82], [6.28, 0.0, 18.85], [8.7, 4.88, 19.35], [8.73, 8.15, 19.38], [8.73, 1.61, 19.38], [4.83, 6.51, 20.31], [4.83, 3.25, 20.31], [4.83, 0.0, 20.31], [5.75, 1.61, 21.23], [5.75, 8.15, 21.23], [5.78, 4.88, 21.26], [8.19, 0.0, 21.76], [8.17, 6.49, 21.79], [8.17, 3.27, 21.79], [7.24, 1.63, 22.72], [7.24, 8.14, 22.72], [7.24, 4.88, 22.72], [6.31, 3.27, 23.64], [6.31, 6.49, 23.64], [6.28, 0.0, 23.67], [8.7, 4.88, 24.18], [8.73, 8.15, 24.2], [8.73, 1.61, 24.2], [4.83, 6.51, 25.13], [4.83, 3.25, 25.13], [4.83, 0.0, 25.13], [5.79, 1.64, 26.08], [5.72, 8.15, 26.09], [5.78, 4.88, 26.11], [8.19, 9.73, 26.58], [8.19, 6.5, 26.65], [8.2, 3.28, 26.66], [7.32, 1.61, 27.57], [7.21, 8.13, 27.55], [7.28, 4.88, 27.6], [6.43, 3.23, 28.6], [6.32, 6.48, 28.5], [6.31, 0.02, 28.52], [8.65, 4.89, 29.16], [8.66, 8.21, 29.05], [8.73, 1.52, 29.13], [4.89, 6.61, 30.05], [4.74, 3.26, 29.76], [4.82, 9.77, 29.88], [4.41, 1.82, 31.2], [5.67, 8.25, 30.89], [5.68, 4.68, 30.98], [6.01, 8.61, 53.31], [7.02, 2.66, 52.11], [7.21, 7.64, 52.15], [0.17, 4.77, 51.8], [4.81, 9.34, 51.93], [8.02, 5.84, 51.57], [3.4, 8.1, 51.21], [6.45, 1.08, 51.31], [1.55, 3.52, 51.27], [5.8, 3.73, 51.17], [8.56, 8.55, 51.13], [0.93, 0.62, 51.08], [3.82, 1.0, 50.83], [1.08, 6.0, 50.68], [5.99, 8.24, 50.66], [8.54, 3.29, 51.08], [7.36, 9.64, 49.83], [2.34, 9.55, 50.09], [2.29, 4.6, 49.75], [7.17, 4.75, 49.88], [0.45, 2.11, 50.05], [4.44, 7.29, 49.72], [9.36, 7.22, 49.83], [5.06, 2.17, 49.87], [1.16, 8.17, 48.87], [3.67, 3.28, 48.89], [8.54, 1.28, 48.9], [5.97, 6.08, 48.93], [1.02, 3.74, 48.54], [8.59, 5.64, 48.63], [5.9, 0.76, 48.56], [3.79, 8.66, 48.5], [6.34, 3.45, 48.51], [1.56, 1.08, 48.5], [8.19, 8.35, 48.43], [3.34, 5.96, 48.57], [4.84, 4.68, 47.74], [0.07, 9.64, 47.74], [2.41, 7.5, 47.38], [7.26, 6.82, 47.39], [7.26, 1.94, 47.4], [2.39, 2.56, 47.38], [4.84, 9.6, 47.03], [-0.01, 4.7, 47.05], [3.33, 1.1, 46.31], [8.15, 3.44, 46.31], [1.52, 5.99, 46.31], [6.35, 8.32, 46.31], [8.63, 0.77, 46.21], [1.04, 8.65, 46.21], [3.8, 3.78, 46.22], [5.88, 5.65, 46.22], [8.52, 6.1, 45.87], [5.98, 1.22, 45.87], [1.16, 3.32, 45.87], [3.69, 8.2, 45.87], [2.42, 4.71, 44.91], [7.25, 4.71, 44.91], [7.25, 9.59, 44.91], [2.43, 9.59, 44.91], [5.19, 7.15, 44.91], [9.31, 2.27, 44.91], [4.49, 2.27, 44.91], [0.36, 7.15, 44.91], [5.99, 3.32, 43.95], [8.52, 8.2, 43.95], [3.69, 6.1, 43.95], [1.16, 1.22, 43.95], [5.87, 8.65, 43.6], [3.81, 0.77, 43.6], [1.05, 5.65, 43.6], [8.62, 3.77, 43.6], [1.52, 8.32, 43.51], [6.34, 5.99, 43.51], [3.33, 3.44, 43.51], [8.15, 1.1, 43.51], [0.01, 9.59, 42.77], [4.84, 4.71, 42.77], [7.25, 2.62, 42.42], [2.42, 1.92, 42.42], [2.42, 6.81, 42.42], [7.25, 7.5, 42.42], [0.01, 4.71, 42.07], [4.84, 9.59, 42.07], [8.15, 5.98, 41.33], [3.33, 8.32, 41.33], [6.35, 1.11, 41.33], [1.52, 3.44, 41.33], [3.81, 5.65, 41.23], [5.87, 3.77, 41.23], [8.62, 8.66, 41.24], [1.05, 0.77, 41.24], [3.69, 1.22, 40.89], [1.16, 6.1, 40.89], [5.99, 8.2, 40.89], [8.52, 3.32, 40.89], [7.25, 9.6, 39.93], [2.42, 9.59, 39.93], [2.42, 4.71, 39.93], [7.25, 4.71, 39.93], [0.36, 2.27, 39.93], [4.49, 7.15, 39.93], [9.31, 7.16, 39.93], [5.19, 2.27, 39.93], [1.16, 8.2, 38.97], [3.69, 3.32, 38.97], [8.52, 1.22, 38.97], [5.98, 6.1, 38.97], [1.04, 3.77, 38.62], [8.63, 5.65, 38.62], [5.88, 0.77, 38.62], [3.8, 8.66, 38.62], [6.35, 3.44, 38.53], [1.52, 1.11, 38.53], [8.15, 8.32, 38.53], [3.33, 5.98, 38.53], [4.83, 4.7, 37.8], [0.02, 9.61, 37.8], [2.41, 7.48, 37.46], [7.23, 6.84, 37.43], [7.27, 1.97, 37.41], [2.44, 2.57, 37.45], [4.87, 9.59, 37.07], [9.63, 4.69, 37.08], [3.38, 1.08, 36.38], [8.13, 3.46, 36.21], [1.49, 5.95, 36.39], [6.34, 8.33, 36.16], [8.68, 0.82, 36.25], [1.05, 8.66, 36.31], [3.8, 3.74, 36.26], [5.86, 5.64, 36.29], [8.48, 6.15, 35.98], [6.03, 1.24, 35.92], [1.15, 3.23, 35.99], [3.69, 8.17, 35.98], [2.39, 4.59, 35.04], [7.25, 4.84, 34.8], [7.42, 9.73, 34.93], [2.5, 9.54, 34.99], [5.08, 7.01, 35.05], [9.36, 2.32, 34.85], [4.59, 2.27, 34.91], [0.26, 7.23, 35.08], [5.9, 3.55, 34.07], [8.61, 8.37, 34.09], [3.47, 6.01, 34.11], [1.25, 1.12, 34.02], [3.89, 0.67, 33.74], [0.66, 5.36, 33.88], [9.24, 4.36, 33.73], [1.58, 8.16, 33.65], [6.17, 6.14, 33.64], [3.19, 3.38, 33.47], [8.3, 1.17, 33.55], [0.1, 9.59, 32.91], [4.79, 4.85, 32.93], [2.71, 1.69, 32.54], [1.9, 6.56, 32.47], [3.61, 6.19, 31.58]], "largest_force_eV_per_A": 0.054}, "notes_on_the_results": {"warnings": ["The slab of Sc₂O₃ carries a field, by which its levels are put 0.24 eV higher at the interface than in its middle. The values are less sure for that.", "Sc₂O₃'s bare levels, and so the dipole, are those of its partly filled plane, and may be far from a real surface's. So may the line-up, where the crystals hardly bond.", "In r²SCAN's narrower gaps the two crystals' bands overlap, so charge that passes between them may make the offsets too small.", "The joined cell has rearranged, moving an atom of O in Bi₂MgO₆ by 1.4 Å, and another search could end elsewhere."]}, "run_times": ["structure search with the learned potential PET-MAD and D3 (340 atoms): 2,267 s on 16 vCPUs (AMD EPYC).", "r²SCAN+rVV10 potentials and edges of a bulk crystal in our DFT code, 2 runs (18 to 40 atoms): 6 to 10 s each on 16 vCPUs (AMD EPYC, Intel Xeon).", "HSE06 band edges of a bulk crystal in our DFT code (18 atoms): 12 s on 16 vCPUs (AMD EPYC).", "HSE06 band edges of a bulk crystal in our DFT code (40 atoms): 41 s on 60 vCPUs (AMD EPYC).", "r²SCAN+rVV10 relaxation of a slab in our DFT code, 7 runs (160 to 340 atoms): 225 to 2,889 s each on 16 vCPUs (Intel Xeon).", "r²SCAN+rVV10 single point of a slab in our DFT code, 7 runs (160 to 340 atoms): 85 to 671 s each on 16 vCPUs (Intel Xeon)."]}